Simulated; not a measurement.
{"material": "Fm-3m CoSi₂(111) on P4mm PbTiO₃(100)", "family": "metals on semiconductors and insulators", "design": {"substrate": "PbTiO3", "film": "CoSi2", "fit": 1}, "method": "One abrupt interface between two stoichiometric slabs in vacuum, at 0 K, with the film strained to the substrate. Indices are on the axes of each space group's standard setting. Each crystal was relaxed beforehand in r²SCAN+rVV10 in VASP. The learned potential PET-MAD ranked its faces and endings, and with D3 chose the arrangement, and but for magnetic metals and some other magnets set the film's thinning and inner displacements and each slab's far face, which DFT holds as they are. r²SCAN+rVV10 in our DFT code (PAW, 480 eV, dipole correction) relaxed up to 6 Å on each side of the interface, and the same atoms of each slab alone, for up to three pairs of endings. The values are those of the pair with the highest work of separation less the cost of its two cuts, which is the potential's less what the bare slabs gain in DFT. Band edges are those of the unstrained bulk crystals in HSE06, plus any spin–orbit shift from r²SCAN in VASP, lined up by the atoms' potentials in each slab's middle, and followed to the interface along any field there.", "check_against_measurements": {"summary": "The barriers were compared with published measurements on 249 pairs, whatever face was measured and with a pair's two barriers related by its measured gap, and were 0.45 eV off for electrons and 0.53 for holes (root mean square), with the largest misses on wide gaps. Their differences between two substrates under one metal beat predicting none, though for electrons only narrowly without the gaps of over 5 eV, but those between two metals on one substrate didn't: they were 0.44 eV off against 0.38, though 70% of those measured at 0.2 eV or more had the right sign. The works were compared with those of 62 pairs, mostly from liquid drops on ceramics or glass and then raised by 28% (the median by which the solid metals' calculated surface energies exceed their liquids' measured surface tensions), and were 0.76 J/m² too high on average, most of all on nitrides, SiC and diamond, and their differences were worse than predicting none (1.04 against 0.54 J/m²). The dipole is unchecked. Where two metals' barriers were calculated to differ by 0.65 eV or more, the measured difference was typically a third of that, so a ranking of metals is the calculation's, and may not hold in real contacts. The 25 electron barriers that were calculated at 0.6 eV or less, with 1.5 eV or more for holes, were 0.5 eV too low on average. About a fifth of the library was added after this comparison: most of its magnets, ordered alloys and semimetals, every crystal of over 24 atoms, and those with Pr, Nd or a noble gas. Eleven electron barriers with those metals, seven of them Cr's, were then 0.77 eV off, or 0.43 without Cr on BN, which was 2.2 eV too low. Three more were stopped unfinished.", "properties": {"electron barrier": {"bar": "missed, with an error in a change of substrate of 0.63 eV, against a bar of 0.40 and 1.31 for predicting no change", "least_change_taken_as_resolved": "0.65 eV"}, "hole barrier": {"bar": "missed, with an error in a change of substrate of 0.80 eV, against a bar of 0.40 and 1.71 for predicting no change", "least_change_taken_as_resolved": "0.8 eV"}}, "failed": {"a barrier's change between two metals on one substrate": "an error of 0.44 eV, against a bar of 0.40 and 0.38 for predicting no change", "work of separation": "an error in a change of 1.04 J/m², against a bar of 0.45 and 0.54 for predicting no change"}}, "known_limit": "Against measurements of liquid metals on crystals with a gap, this method's works of separation did worse than predicting no change. They are those of ideal, clean faces, and can be many times the measured ones, above all on diamond, SiC and nitrides.", "warnings": ["Nothing tests whether the two crystals would react, or whether this interface could be grown. Other faces, endings or oxygen contents can give very different values."], "caution": "Some of these results are doubtful; see the notes after them.", "substrate": {"formula": "PbTiO3", "space_group": "P4mm", "lattice_lengths_A": [3.895, 3.895, 4.133], "face": "(100)", "cells_in_the_ending": 1, "outer_planes_before_relaxing": "TiO₂, PbO at 1.9 Å", "hse06_gap_eV": 2.86, "r2scan_rvv10_gap_without_spin_orbit_coupling_eV": 2.0, "spin_orbit_coupling_included": true, "bare_ionisation_energy_eV": 6.13, "bare_electron_affinity_eV": 3.27}, "film": {"formula": "CoSi2", "space_group": "Fm-3m", "lattice_lengths_A": [5.308, 5.308, 5.308], "face": "(111)", "cells_in_the_ending": 1, "outer_planes_before_relaxing": "Si, Co at 0.8 Å, Si at 1.5 Å", "note": "The lattice lengths are the unstrained crystal's, and the bare levels the strained film's.", "bare_work_function_eV": 5.25}, "fit": "4 cells of CoSi₂(111) on 3 of PbTiO₃(100), with [10-1] along [010], in 48.3 Å² and 123 atoms; the film is strained by +3.8% and −4.6% in the plane and +1.0% along its normal", "values": {"electron_barrier_eV": 0.39, "hole_barrier_eV": 2.47, "work_of_separation_J_per_m2": 1.44, "shortest_distance_across_A": 1.7, "interface_dipole_eV": 1.58}, "standard_errors": {"electron_barrier_eV": 0.2, "hole_barrier_eV": 0.2, "interface_dipole_eV": 0.2}, "definitions": {"electron_barrier_eV": "The substrate's conduction edge less the Fermi level.", "hole_barrier_eV": "The Fermi level less the substrate's valence edge.", "work_of_separation_J_per_m2": "The energy to part the interface into two relaxed slabs, with the film still strained.", "shortest_distance_across_A": "The shortest distance between an atom of the substrate and one of the film.", "interface_dipole_eV": "How far joining raises the film's levels against the substrate's, from where a common vacuum level puts them.", "standard_errors": "Rough allowances for tied endings, a field in a slab, charge in r²SCAN's bands or a semimetal's gap on the k-mesh. They aren't statistical, and leave out the method's own error."}, "search": ["the learned potential PET-MAD, with D3's dispersion, relaxed 32 placings of 2 pairs of endings, and has a work of separation of 1.41 J/m² for this one", "PbTiO₃ ends, before relaxing and in one cell of its face, in TiO₂, PbO at 1.9 Å", "CoSi₂ ends, before relaxing and in one cell of its face, in Si, Co at 0.8 Å, Si at 1.5 Å"], "other_endings": ["in the same DFT with PbTiO₃ ending in PbO, TiO₂ at 1.9 Å, which ranks 0.46 J/m² behind: electron barrier 1.18 eV, hole barrier 1.68 eV, dipole +1.79 eV and work of separation 0.99 J/m² (its joined cell's furthest atom, of Si, moved 0.55 Å)"], "bonding": "shortest distance across 1.70 Å (Si–O, the film's atom first); contacts within 1.17 times their covalent radii and 0.7 Å of both atoms' shortest: Si–O 6.2 per nm² at 1.70–1.79 Å, Si–Ti 2.1 per nm² at 2.60 Å, Co–Ti 4.1 per nm² at 2.79–2.90 Å", "structure": {"cell_A": [[3.895, 0.0, 0.0], [0.0, 12.399, 0.0], [0.0, 0.0, 44.8]], "symbols": "Pb O Ti O O Pb O Ti O O Pb O Ti O O Pb O Ti O O Pb O Ti O O Pb O Ti O O Pb O Ti O O Pb O Ti O O Pb O Ti O O Pb O Ti O O Pb O Ti O O Pb O Ti O O Pb O Ti O O Pb O Ti O O Pb O Ti O O Si Co Si Si Co Si Si Co Si Si Co Si Si Co Si Si Co Si Si Co Si Si Co Si Si Co Si Si Co Si Si Co Si Si Co Si Si Co Si Si Co Si Si Co Si Si Co Si", "substrate_atoms": 75, "positions_from_the_learned_potential_A": [[0.01, 12.23, 7.28], [1.95, 2.58, 7.27], [1.95, 2.21, 9.12], [1.94, 0.44, 9.13], [3.89, 2.58, 9.15], [0.01, 12.38, 11.14], [1.94, 2.56, 11.12], [1.95, 2.23, 13.05], [1.95, 0.44, 13.05], [0.0, 2.54, 13.05], [0.0, 0.02, 15.0], [1.95, 2.54, 15.0], [1.95, 2.23, 16.95], [1.95, 0.44, 16.95], [0.0, 2.54, 16.95], [0.0, 0.02, 18.9], [1.95, 2.54, 18.9], [1.98, 2.14, 20.77], [1.95, 0.35, 20.84], [0.0, 2.48, 20.75], [0.12, 0.25, 22.77], [1.92, 2.51, 22.59], [2.12, 2.28, 24.58], [1.98, 0.47, 24.44], [0.02, 2.45, 24.4], [0.01, 3.96, 7.28], [1.95, 6.71, 7.27], [1.95, 6.35, 9.12], [1.94, 4.57, 9.13], [3.89, 6.71, 9.15], [0.01, 4.12, 11.14], [1.94, 6.69, 11.12], [1.95, 6.36, 13.05], [1.95, 4.58, 13.05], [0.0, 6.68, 13.05], [0.0, 4.15, 15.0], [1.95, 6.68, 15.0], [1.95, 6.36, 16.95], [1.95, 4.58, 16.95], [0.0, 6.68, 16.95], [0.0, 4.15, 18.9], [1.95, 6.68, 18.9], [1.94, 6.45, 20.85], [1.94, 4.69, 20.84], [3.89, 6.77, 20.97], [0.06, 4.12, 22.65], [1.9, 6.8, 22.99], [1.87, 6.04, 24.8], [1.93, 4.38, 24.38], [3.81, 6.4, 25.14], [0.01, 8.09, 7.28], [1.95, 10.85, 7.27], [1.95, 10.48, 9.12], [1.94, 8.7, 9.13], [3.89, 10.84, 9.15], [0.01, 8.25, 11.14], [1.94, 10.82, 11.12], [1.95, 10.5, 13.05], [1.95, 8.71, 13.05], [0.0, 10.81, 13.05], [0.0, 8.28, 15.0], [1.95, 10.81, 15.0], [1.95, 10.5, 16.95], [1.95, 8.71, 16.95], [0.0, 10.81, 16.95], [0.0, 8.28, 18.9], [1.95, 10.81, 18.9], [1.96, 10.51, 20.86], [1.95, 8.71, 20.91], [0.01, 10.75, 20.88], [3.87, 8.34, 22.83], [1.96, 10.67, 22.91], [2.02, 10.9, 24.78], [1.96, 9.06, 25.29], [0.06, 11.25, 25.07], [1.79, 1.1, 37.53], [1.79, 11.39, 36.89], [3.74, 12.38, 36.09], [1.8, 11.4, 34.6], [3.74, 12.39, 33.79], [1.8, 0.96, 33.0], [3.62, 12.38, 31.53], [1.64, 0.93, 30.74], [1.96, 11.23, 29.89], [1.57, 0.95, 28.53], [2.11, 11.39, 27.6], [0.15, 12.03, 26.66], [3.74, 4.2, 37.53], [3.74, 2.09, 36.89], [1.79, 3.08, 36.09], [3.74, 2.1, 34.6], [1.79, 3.09, 33.79], [3.74, 4.06, 33.0], [1.77, 3.07, 31.49], [3.71, 4.01, 30.65], [3.58, 1.9, 29.92], [3.67, 3.96, 28.32], [3.5, 1.68, 27.59], [1.61, 2.87, 27.04], [1.79, 7.3, 37.53], [1.79, 5.19, 36.89], [3.74, 6.18, 36.09], [1.8, 5.2, 34.6], [3.74, 6.19, 33.79], [1.8, 7.16, 33.0], [3.79, 6.13, 31.49], [1.85, 7.14, 30.72], [1.76, 5.03, 29.89], [1.94, 7.14, 28.43], [1.76, 5.05, 27.58], [3.75, 6.1, 26.91], [3.74, 10.4, 37.53], [3.74, 8.29, 36.89], [1.79, 9.28, 36.09], [3.74, 8.3, 34.6], [1.79, 9.29, 33.79], [3.74, 10.26, 33.0], [1.9, 9.27, 31.49], [3.89, 10.28, 30.69], [3.8, 8.13, 30.01], [0.09, 10.3, 28.41], [0.01, 8.17, 27.81], [1.97, 9.17, 26.99]], "relaxed_positions_A": [[0.01, 12.23, 7.28], [1.95, 2.58, 7.27], [1.95, 2.21, 9.12], [1.94, 0.44, 9.13], [3.89, 2.58, 9.15], [0.01, 12.38, 11.14], [1.94, 2.56, 11.12], [1.95, 2.23, 13.05], [1.95, 0.44, 13.05], [0.0, 2.54, 13.05], [0.0, 0.02, 15.0], [1.95, 2.54, 15.0], [1.95, 2.23, 16.95], [1.95, 0.44, 16.95], [0.0, 2.54, 16.95], [0.0, 0.02, 18.9], [1.95, 2.54, 18.9], [1.97, 2.15, 20.78], [1.96, 0.36, 20.83], [0.01, 2.5, 20.74], [0.1, 0.23, 22.8], [1.93, 2.52, 22.59], [2.13, 2.28, 24.57], [1.99, 0.47, 24.44], [0.04, 2.44, 24.38], [0.01, 3.96, 7.28], [1.95, 6.71, 7.27], [1.95, 6.35, 9.12], [1.94, 4.57, 9.13], [3.89, 6.71, 9.15], [0.01, 4.12, 11.14], [1.94, 6.69, 11.12], [1.95, 6.36, 13.05], [1.95, 4.58, 13.05], [0.0, 6.68, 13.05], [0.0, 4.15, 15.0], [1.95, 6.68, 15.0], [1.95, 6.36, 16.95], [1.95, 4.58, 16.95], [0.0, 6.68, 16.95], [0.0, 4.15, 18.9], [1.95, 6.68, 18.9], [1.94, 6.46, 20.88], [1.94, 4.7, 20.84], [3.89, 6.78, 20.97], [0.05, 4.13, 22.63], [1.91, 6.8, 23.01], [1.88, 6.02, 24.83], [1.95, 4.38, 24.38], [3.81, 6.41, 25.16], [0.01, 8.09, 7.28], [1.95, 10.85, 7.27], [1.95, 10.48, 9.12], [1.94, 8.7, 9.13], [3.89, 10.84, 9.15], [0.01, 8.25, 11.14], [1.94, 10.82, 11.12], [1.95, 10.5, 13.05], [1.95, 8.71, 13.05], [0.0, 10.81, 13.05], [0.0, 8.28, 15.0], [1.95, 10.81, 15.0], [1.95, 10.5, 16.95], [1.95, 8.71, 16.95], [0.0, 10.81, 16.95], [0.0, 8.28, 18.9], [1.95, 10.81, 18.9], [1.96, 10.5, 20.89], [1.95, 8.7, 20.91], [0.01, 10.75, 20.87], [3.86, 8.33, 22.87], [1.97, 10.67, 22.91], [2.02, 10.88, 24.81], [1.96, 9.06, 25.33], [0.06, 11.24, 25.01], [1.78, 1.06, 37.54], [1.78, 11.35, 36.9], [3.73, 12.34, 36.1], [1.78, 11.36, 34.61], [3.73, 12.35, 33.8], [1.78, 0.92, 33.01], [3.61, 12.35, 31.53], [1.63, 0.92, 30.74], [1.92, 11.22, 29.89], [1.55, 0.92, 28.51], [2.1, 11.39, 27.56], [0.14, 12.05, 26.6], [3.73, 4.16, 37.54], [3.73, 2.05, 36.9], [1.78, 3.05, 36.1], [3.73, 2.06, 34.61], [1.78, 3.05, 33.8], [3.73, 4.02, 33.01], [1.78, 3.06, 31.51], [3.73, 3.99, 30.64], [3.58, 1.87, 29.91], [3.67, 3.96, 28.32], [3.48, 1.67, 27.58], [1.59, 2.85, 27.05], [1.78, 7.26, 37.54], [1.78, 5.15, 36.9], [3.73, 6.14, 36.1], [1.78, 5.16, 34.61], [3.73, 6.15, 33.8], [1.78, 7.12, 33.01], [3.76, 6.09, 31.51], [1.83, 7.09, 30.72], [1.77, 4.99, 29.87], [1.93, 7.12, 28.43], [1.76, 5.03, 27.55], [3.74, 6.09, 26.92], [3.73, 10.36, 37.54], [3.73, 8.25, 36.9], [1.78, 9.24, 36.1], [3.73, 8.26, 34.61], [1.78, 9.25, 33.8], [3.73, 10.22, 33.01], [1.87, 9.24, 31.5], [3.85, 10.25, 30.67], [3.78, 8.1, 30.06], [0.08, 10.32, 28.35], [-0.0, 8.16, 27.86], [1.96, 9.16, 27.03]], "largest_force_eV_per_A": 0.04}, "notes_on_the_results": {"warnings": ["The Fermi level has reached r²SCAN's own conduction band, whose carriers hold it back, so the barriers are less sure. The edges are read just behind the relaxed atoms."]}, "run_times": ["structure search with the learned potential PET-MAD and D3 (123 atoms): 203 s on 16 vCPUs (Intel Xeon).", "r²SCAN+rVV10 potentials and edges of a bulk crystal in our DFT code (5 atoms): 4 s on 16 vCPUs (AMD EPYC).", "HSE06 band edges of a bulk crystal in our DFT code (5 atoms): 10 s on 16 vCPUs (AMD EPYC).", "r²SCAN+rVV10 relaxation of a slab in our DFT code, 5 runs (48 to 123 atoms): 33 to 977 s each on 16 vCPUs (AMD EPYC, Intel Xeon).", "r²SCAN+rVV10 single point of a slab in our DFT code, 5 runs (48 to 123 atoms): 53 to 531 s each on 16 vCPUs (Intel Xeon)."]}